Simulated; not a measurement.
{"formula": "Tl3At2Br", "space_group": "Immm", "property": "orbital make-up of the electronic states", "method": {"name": "r²SCAN+rVV10, with Löwdin's projections of the states", "program": "our DFT code", "known_error": "In our tests on 61 crystals, our DFT code and VASP agreed within 0.05 eV on a centre and 1 point on a share nine times in ten, but another choice of orbitals often changes a share by 10 to 60% of itself, and typically moves a centre by 0.1 eV, or by 0.3 for an early metal's d and 0.7 for a metal's p."}, "notes": ["Our DFT code projects the states on free atoms' orbitals, made orthogonal by Löwdin's method, and our own script averages over energy, so counts and shares are approximate.", "A shell's centre is the mean energy of the middle 80% of its filled states, over all its element's atoms, and its marks are the means around their 10% and 90% points. Its count includes its share of the bonds, so a formally empty shell has one too.", "Energies are from the valence-band top, and states are counted down to −17 eV. A shell may have gaps between its marks, so its centre is a mean and needn't be a level. Weight in a distant band can pull a mark far out, and the centre too.", "The shares of the highest filled and the lowest empty state are means over any states that are degenerate with them. Those within 0.3 eV can differ, since a flatter band nearby can outweigh that state.", "The rest of the states lies in shells that aren't named, such as most elements' outer s, or in no orbital, as between the atoms.", "These states are calculated without spin–orbit coupling, which would split At 6p, Br 4p and Tl 6p.", "The remaining notes are on the crystal's structure and ground state.", "Nearly all the compounds of At from which the hull is built are copies of like elements' compounds, so a missing competing phase is likelier than usual.", "Spin–orbit coupling, left out unless a result names it, is strong in At. In our r²SCAN tests it raised four astatides' formation energies by 0.2 eV per At atom, lowered KAtF₄'s by as much, and narrowed the astatides' gaps by up to 0.9 eV.", "Without spin–orbit coupling, the gap in r²SCAN+rVV10 of a halide of Tl or Pb is typically about 10% too narrow.", "With spin–orbit coupling a gap in r²SCAN+rVV10 is usually too narrow, so it needn't be nearer the real one than the gap without."], "values": {"filled_shells": {"Tl 6s": {"electrons_per_atom": 2.0, "centre_eV": -4.43, "lower_mark_eV": -5.4, "upper_mark_eV": -0.7}, "Tl 6p": {"electrons_per_atom": 0.9, "centre_eV": null, "lower_mark_eV": null, "upper_mark_eV": -1.1}, "At 6p": {"electrons_per_atom": 5.1, "centre_eV": -1.59, "lower_mark_eV": -3.7, "upper_mark_eV": -0.6}, "Br 4p": {"electrons_per_atom": 5.4, "centre_eV": -2.31, "lower_mark_eV": -4.0, "upper_mark_eV": -1.3}}, "shares_within_0.3_eV_of_the_valence_band_top_percent": {"At 6p": 54, "Tl 6s": 29, "Br 4p": 12, "Tl 6p": 3, "the rest": 1}, "shares_within_0.3_eV_of_the_conduction_band_bottom_percent": {"Tl 6p": 82, "At 6p": 2, "Tl 6s": 1, "Br 4p": 1, "the rest": 14}, "shares_of_the_highest_filled_state_percent": {"At 6p": 51, "Tl 6s": 32, "Br 4p": 16, "the rest": 1}, "shares_of_the_lowest_empty_state_percent": {"Tl 6p": 85, "the rest": 15}}, "structure": {"cell": {"a": 4.906, "b": 6.928, "c": 14.55}, "sites": [["Tl", "2a", 0, 0, 0], ["Tl", "4i", 0, 0, 0.3496], ["At", "4j", 0.5, 0, 0.1735], ["Br", "2d", 0.5, 0, 0.5]], "relaxed_in": "r²SCAN+rVV10", "starting_structure": "a guess, made by putting other elements into another crystal's structure, with its cell estimated from like compounds, by learned potentials and a fit to DFT's volumes"}, "ground_state": {"method": "r²SCAN+rVV10", "program": "our DFT code", "energy_above_hull_meV_per_atom": 32, "magnetic_order": "none"}, "notes_on_the_results": {"notes": ["Part of Tl 6p lies far down, among the s bands, which pull its lower mark down to −13.7 eV, and can pull its centre too, which comes out at −3.41 eV, so neither is given as a value."]}, "run_times": {"this_property": ["Our DFT code, r²SCAN+rVV10 single point with density of states (6 atoms, 6×6×6 k-mesh, 12×12×12 k-mesh for the density of states): 45 s on 16 vCPUs (Intel Xeon)."]}}